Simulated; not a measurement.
{"material": "Im-3 IrAs₃(100) on Fd-3m Si(100)", "family": "junctions of semiconductors and insulators", "design": {"substrate": "Si", "film": "IrAs3", "fit": 1}, "method": "One abrupt interface between two stoichiometric slabs in vacuum, at 0 K, with the film strained to the substrate. Indices are on the axes of each space group's standard setting. Each crystal was relaxed beforehand in r²SCAN+rVV10 in VASP. The learned potential PET-MAD ranked its faces and endings, and with D3 chose the arrangement, and but for magnetic metals and some other magnets set the film's thinning and inner displacements and each slab's far face, which DFT holds as they are. r²SCAN+rVV10 in our DFT code (PAW, 480 eV, dipole correction) relaxed up to 6 Å on each side of the interface, and the same atoms of each slab alone, for up to three pairs of endings. The values are those of the pair with the highest work of separation less the cost of its two cuts, which is the potential's less what the bare slabs gain in DFT. Band edges are those of the unstrained bulk crystals in HSE06, plus any spin–orbit shift from r²SCAN in VASP, lined up by the atoms' potentials in each slab's middle, and followed to the interface along any field there.", "check_against_measurements": {"summary": "The valence offsets were compared with published measurements on 103 pairs, whatever face was measured, and the conduction offsets on 40, many of them derived from measured gaps. They were 0.91 and 0.93 eV off (root mean square). Half of the valence offsets were within 0.38 eV, but 19 missed by over 1 eV, and the worst by 3.9 eV. Sorted afterwards, those with a face that is said to be made neutral by a partly filled plane, or with a warning of a field, did no better than predicting no change, and those with a gap of over 6 eV were about 1.2 eV off. The work and the dipole are unchecked. About a fifth of the library was added after this comparison: most of its magnets, ordered alloys and semimetals, every crystal of over 24 atoms, and those with Pr, Nd or a noble gas.", "properties": {"valence offset": {"bar": "missed, with a mean error in a change of 0.92 eV, against a bar of 0.35 and 1.76 for predicting no change", "least_change_taken_as_resolved": "0.95 eV"}, "conduction offset": {"bar": "missed, with a mean error in a change of 0.70 eV, against a bar of 0.35 and 1.42 for predicting no change", "least_change_taken_as_resolved": "0.95 eV"}}}, "known_limit": "Our DFT code often warns that a k-mesh, which is shifted off Γ, lacks the crystal's symmetry. For 107 bulk crystals with that warning, the HSE06 gaps were within 0.1 eV of VASP's. Its effect on the slabs is untested.", "warnings": ["Nothing tests how far the two crystals would react in time, or whether this interface could be grown. Other faces, endings or oxygen contents can give very different values."], "caution": "Some of these results are doubtful; see the notes after them.", "substrate": {"formula": "Si", "space_group": "Fd-3m", "lattice_lengths_A": [5.431, 5.431, 5.431], "face": "(100)", "cells_in_the_ending": 1, "outer_planes_before_relaxing": "Si, Si at 1.4 Å, Si at 2.7 Å", "hse06_gap_eV": 1.12, "r2scan_rvv10_gap_without_spin_orbit_coupling_eV": 0.72, "spin_orbit_coupling_included": false, "bare_ionisation_energy_eV": 5.25, "bare_electron_affinity_eV": 4.13}, "film": {"formula": "IrAs3", "space_group": "Im-3", "lattice_lengths_A": [8.492, 8.492, 8.492], "face": "(100)", "cells_in_the_ending": 1, "outer_planes_before_relaxing": "As₂, As₄ at 1.3 Å, Ir₄ at 2.1 Å, As₄ at 3.0 Å (the cut goes through a plane of As₄, and leaves it partly filled, with As₂)", "on_the_relaxed_bare_face": "each element's outermost atom lies at a depth of 0.0 Å for As and 2.1 Å for Ir", "note": "The lattice lengths are the unstrained crystal's, and the bare levels the strained film's.", "hse06_gap_eV": 0.73, "r2scan_rvv10_gap_without_spin_orbit_coupling_eV": 0.4, "spin_orbit_coupling_included": true, "bare_ionisation_energy_eV": 5.04, "bare_electron_affinity_eV": 4.32}, "fit": "1 cell of IrAs₃(100) on 5 of Si(100), with [010] along [01-3], in 73.7 Å² and 191 atoms; the film is strained by +1.1% and +1.1% in the plane and −0.4% along its normal", "values": {"valence_offset_eV": 0.88, "conduction_offset_eV": 0.49, "work_of_separation_J_per_m2": 2.28, "shortest_distance_across_A": 2.31, "interface_dipole_eV": 0.67, "alignment": "staggered (type II), with the lower conduction edge in Si and the higher valence edge in IrAs₃"}, "standard_errors": {"valence_offset_eV": 0.2, "conduction_offset_eV": 0.2, "interface_dipole_eV": 0.2}, "definitions": {"valence_offset_eV": "The film's valence edge less the substrate's.", "conduction_offset_eV": "The film's conduction edge less the substrate's.", "work_of_separation_J_per_m2": "The energy to part the interface into two relaxed slabs, with the film still strained.", "shortest_distance_across_A": "The shortest distance between an atom of the substrate and one of the film.", "interface_dipole_eV": "How far joining raises the film's levels against the substrate's, from where a common vacuum level puts them.", "standard_errors": "Rough allowances for tied endings, a field in a slab, charge in r²SCAN's bands or a semimetal's gap on the k-mesh. They aren't statistical, and leave out the method's own error."}, "search": ["the learned potential PET-MAD, with D3's dispersion, relaxed 32 placings, and has a work of separation of 2.30 J/m² for this one", "Si ends, before relaxing and in one cell of its face, in Si, Si at 1.4 Å, Si at 2.7 Å", "IrAs₃ ends, before relaxing and in one cell of its face, in As₂, As₄ at 1.3 Å, Ir₄ at 2.1 Å, As₄ at 3.0 Å (the cut goes through a plane of As₄, and leaves it partly filled, with As₂)", "the far face of Si, away from the interface, is capped with hydrogen, which the count of atoms includes"], "other_endings": [], "bonding": "shortest distance across 2.31 Å (As–Si, the film's atom first); contacts within 1.17 times their covalent radii and 0.7 Å of both atoms' shortest: As–Si 8.1 per nm² at 2.31–2.46 Å, Ir–Si 2.7 per nm² at 2.42–2.48 Å", "structure": {"cell_A": [[3.84, 7.681, 0.0], [-7.681, 3.84, 0.0], [0.0, 0.0, 64.0]], "symbols": "Si Si Si Si Si Si Si Si Si Si Si Si Si Si Si Si Si H H Si Si Si Si Si Si Si Si Si Si Si Si Si Si Si Si Si H H Si Si Si Si Si Si Si Si Si Si Si Si Si Si Si Si Si H H Si Si Si Si Si Si Si Si Si Si Si Si Si Si Si Si Si H H Si Si Si Si Si Si Si Si Si Si Si Si Si Si Si Si Si H H As As As As As As Ir Ir Ir Ir As As As As As As As As As As As As Ir Ir Ir Ir As As As As As As As As As As As As Ir Ir Ir Ir As As As As As As As As As As As As Ir Ir Ir Ir As As As As As As As As As As As As Ir Ir Ir Ir As As As As As As As As As As As As Ir Ir Ir Ir As As As As As As", "substrate_atoms": 95, "positions_from_the_learned_potential_A": [[-1.92, 6.06, 8.85], [-3.84, 5.74, 10.14], [-3.84, 3.82, 11.49], [-1.92, 3.84, 12.85], [-1.92, 5.76, 14.2], [-3.84, 5.76, 15.56], [-3.84, 3.84, 16.92], [-1.92, 3.84, 18.28], [-1.92, 5.76, 19.64], [-3.84, 5.76, 20.99], [-3.84, 3.84, 22.35], [-1.92, 3.84, 23.71], [-1.92, 5.76, 25.07], [-3.84, 5.61, 26.41], [-3.86, 3.78, 27.97], [-1.86, 3.65, 29.31], [-1.69, 5.68, 30.38], [-1.93, 7.53, 8.62], [-1.92, 5.5, 7.47], [-1.92, 9.9, 8.85], [-3.84, 9.58, 10.14], [-3.84, 7.66, 11.49], [-1.92, 7.68, 12.85], [-1.92, 9.6, 14.2], [-3.84, 9.6, 15.56], [-3.84, 7.68, 16.92], [-1.92, 7.68, 18.28], [-1.92, 9.6, 19.64], [-3.84, 9.6, 20.99], [-3.84, 7.68, 22.35], [-1.92, 7.68, 23.71], [-1.92, 9.6, 25.07], [-3.84, 9.61, 26.41], [-3.77, 7.57, 27.61], [-1.98, 7.63, 29.09], [-2.8, 9.52, 30.18], [-5.77, 3.69, 8.62], [-1.92, 9.34, 7.47], [-5.76, 6.06, 8.85], [-0.0, 1.9, 10.14], [-3.84, 11.5, 11.49], [-5.76, 3.84, 12.85], [-5.76, 5.76, 14.2], [0.0, 1.92, 15.56], [0.0, 0.0, 16.92], [-5.76, 3.84, 18.28], [-5.76, 5.76, 19.64], [0.0, 1.92, 20.99], [-7.68, 3.84, 22.35], [-5.76, 3.84, 23.71], [-5.76, 5.76, 25.07], [0.01, 1.97, 26.37], [-0.01, 0.09, 27.72], [-5.91, 3.85, 29.25], [-6.71, 5.01, 31.21], [-5.77, 7.53, 8.62], [-5.76, 5.5, 7.47], [1.92, 6.06, 8.85], [-0.0, 5.74, 10.14], [0.0, 3.82, 11.49], [1.92, 3.84, 12.85], [1.92, 5.76, 14.2], [0.0, 5.76, 15.56], [-0.0, 3.84, 16.92], [1.92, 3.84, 18.28], [1.92, 5.76, 19.64], [0.0, 5.76, 20.99], [0.0, 3.84, 22.35], [-5.76, 7.68, 23.71], [1.92, 5.76, 25.07], [0.0, 5.79, 26.47], [-0.03, 3.82, 27.81], [-5.64, 7.81, 28.91], [2.48, 5.98, 29.95], [1.91, 7.53, 8.62], [1.92, 5.5, 7.47], [-1.92, 2.22, 8.85], [-0.0, 9.58, 10.14], [0.0, 7.66, 11.49], [1.92, 7.68, 12.85], [-1.92, 1.92, 14.2], [-3.84, 1.92, 15.56], [-0.0, 7.68, 16.92], [1.92, 7.68, 18.28], [-1.92, 1.92, 19.64], [-3.84, 1.92, 20.99], [0.0, 7.68, 22.35], [1.92, 7.68, 23.71], [-1.92, 1.92, 25.07], [-3.86, 1.95, 26.45], [-0.0, 7.75, 27.82], [1.95, 8.01, 29.12], [-1.38, 1.85, 30.9], [-1.93, 3.69, 8.62], [-1.92, 1.66, 7.47], [-1.02, 2.24, 56.53], [-6.7, 5.07, 56.52], [-2.39, 9.26, 55.15], [-0.24, 8.18, 55.15], [-2.71, 5.93, 54.82], [-3.74, 3.86, 54.76], [-4.12, 7.78, 54.27], [-2.29, 2.0, 54.38], [-0.38, 5.92, 54.27], [-6.11, 3.91, 54.38], [1.98, 5.71, 53.59], [3.09, 7.92, 53.59], [-5.93, 6.25, 53.58], [-0.52, 3.55, 53.58], [-2.99, 8.15, 52.25], [0.38, 9.34, 52.26], [-0.76, 7.04, 52.25], [-1.84, 10.44, 52.26], [-0.55, 3.55, 51.08], [-5.91, 6.23, 51.08], [3.09, 7.93, 50.99], [1.98, 5.7, 50.99], [-2.27, 2.01, 50.18], [-4.19, 7.77, 50.18], [-6.11, 3.93, 50.18], [-0.34, 5.85, 50.18], [-3.78, 3.78, 49.36], [-2.67, 6.01, 49.36], [-0.14, 8.15, 49.3], [-2.48, 9.32, 49.3], [-1.08, 2.35, 48.06], [-5.38, 7.43, 48.06], [-6.53, 5.1, 48.06], [0.08, 4.69, 48.06], [-2.47, 9.32, 46.83], [-0.14, 8.15, 46.83], [-2.67, 6.01, 46.76], [-3.78, 3.78, 46.76], [-4.19, 7.77, 45.95], [-2.27, 2.01, 45.95], [-0.34, 5.85, 45.95], [-6.1, 3.93, 45.95], [1.98, 5.7, 45.13], [3.09, 7.93, 45.13], [-5.9, 6.23, 45.07], [-0.55, 3.56, 45.07], [-3.0, 8.11, 43.83], [0.38, 9.35, 43.83], [-0.77, 7.02, 43.83], [-1.84, 10.45, 43.83], [-0.55, 3.56, 42.6], [-5.9, 6.23, 42.6], [3.09, 7.93, 42.53], [1.98, 5.7, 42.53], [-2.27, 2.01, 41.72], [-4.19, 7.77, 41.72], [-6.11, 3.93, 41.72], [-0.34, 5.85, 41.72], [-3.78, 3.78, 40.9], [-2.67, 6.01, 40.9], [-0.14, 8.15, 40.84], [-2.48, 9.32, 40.84], [-1.08, 2.35, 39.6], [-5.38, 7.43, 39.6], [-6.53, 5.1, 39.6], [0.08, 4.69, 39.6], [-2.47, 9.32, 38.37], [-0.14, 8.15, 38.37], [-2.67, 6.01, 38.3], [-3.78, 3.78, 38.3], [-4.19, 7.77, 37.49], [-2.27, 2.01, 37.49], [-0.34, 5.85, 37.49], [-6.1, 3.93, 37.49], [1.99, 5.71, 36.72], [3.09, 7.93, 36.68], [-5.91, 6.23, 36.62], [-0.56, 3.55, 36.57], [-3.02, 8.12, 35.38], [0.38, 9.33, 35.36], [-0.79, 7.05, 35.43], [-1.84, 10.43, 35.4], [-0.53, 3.54, 34.08], [-5.92, 6.22, 34.16], [3.08, 7.93, 34.06], [2.03, 5.7, 34.17], [-2.29, 1.99, 33.18], [-4.18, 7.74, 33.26], [-6.11, 3.95, 33.29], [-0.26, 5.91, 33.43], [-3.77, 3.81, 32.74], [-2.62, 5.93, 32.61], [-0.18, 8.15, 32.26], [-2.41, 9.3, 32.45], [-5.65, 7.13, 31.2], [0.59, 5.31, 31.26]], "relaxed_positions_A": [[-1.92, 6.06, 8.85], [-3.84, 5.74, 10.14], [-3.84, 3.82, 11.49], [-1.92, 3.84, 12.85], [-1.92, 5.76, 14.2], [-3.84, 5.76, 15.56], [-3.84, 3.84, 16.92], [-1.92, 3.84, 18.28], [-1.92, 5.76, 19.64], [-3.84, 5.76, 20.99], [-3.84, 3.84, 22.35], [-1.92, 3.84, 23.71], [-1.92, 5.76, 25.07], [-3.83, 5.61, 26.42], [-3.85, 3.77, 27.97], [-1.85, 3.66, 29.31], [-1.69, 5.71, 30.37], [-1.93, 7.53, 8.62], [-1.92, 5.5, 7.47], [-1.92, 9.9, 8.85], [-3.84, 9.58, 10.14], [-3.84, 7.66, 11.49], [-1.92, 7.68, 12.85], [-1.92, 9.6, 14.2], [-3.84, 9.6, 15.56], [-3.84, 7.68, 16.92], [-1.92, 7.68, 18.28], [-1.92, 9.6, 19.64], [-3.84, 9.6, 20.99], [-3.84, 7.68, 22.35], [-1.92, 7.68, 23.71], [-1.92, 9.6, 25.07], [-3.84, 9.62, 26.41], [-3.76, 7.57, 27.6], [-1.97, 7.66, 29.1], [-2.82, 9.55, 30.19], [-5.77, 3.69, 8.62], [-1.92, 9.34, 7.47], [-5.76, 6.06, 8.85], [-0.0, 1.9, 10.14], [-3.84, 11.5, 11.49], [-5.76, 3.84, 12.85], [-5.76, 5.76, 14.2], [0.0, 1.92, 15.56], [0.0, 0.0, 16.92], [-5.76, 3.84, 18.28], [-5.76, 5.76, 19.64], [0.0, 1.92, 20.99], [-7.68, 3.84, 22.35], [-5.76, 3.84, 23.71], [-5.76, 5.76, 25.07], [0.01, 1.97, 26.38], [-0.02, 0.09, 27.73], [-5.9, 3.86, 29.24], [-6.69, 5.01, 31.21], [-5.77, 7.53, 8.62], [-5.76, 5.5, 7.47], [1.92, 6.06, 8.85], [-0.0, 5.74, 10.14], [0.0, 3.82, 11.49], [1.92, 3.84, 12.85], [1.92, 5.76, 14.2], [0.0, 5.76, 15.56], [0.0, 3.84, 16.92], [1.92, 3.84, 18.28], [1.92, 5.76, 19.64], [0.0, 5.76, 20.99], [0.0, 3.84, 22.35], [-5.76, 7.68, 23.71], [1.92, 5.76, 25.07], [0.0, 5.79, 26.47], [-0.02, 3.84, 27.8], [-5.63, 7.83, 28.91], [2.45, 5.99, 29.98], [1.91, 7.53, 8.62], [1.92, 5.5, 7.47], [-1.92, 2.22, 8.85], [-0.0, 9.58, 10.14], [0.0, 7.66, 11.49], [1.92, 7.68, 12.85], [-1.92, 1.92, 14.2], [-3.84, 1.92, 15.56], [0.0, 7.68, 16.92], [1.92, 7.68, 18.28], [-1.92, 1.92, 19.64], [-3.84, 1.92, 20.99], [0.0, 7.68, 22.35], [1.92, 7.68, 23.71], [-1.92, 1.92, 25.07], [-3.86, 1.95, 26.45], [0.01, 7.75, 27.83], [1.94, 8.02, 29.15], [-1.35, 1.88, 30.91], [-1.93, 3.69, 8.62], [-1.92, 1.66, 7.47], [-1.04, 2.23, 56.56], [-6.71, 5.06, 56.55], [-2.41, 9.25, 55.19], [-0.25, 8.17, 55.18], [-2.73, 5.92, 54.85], [-3.76, 3.85, 54.79], [-4.13, 7.77, 54.3], [-2.3, 1.99, 54.42], [-0.39, 5.91, 54.31], [-6.12, 3.9, 54.41], [1.97, 5.7, 53.62], [3.07, 7.91, 53.62], [-5.94, 6.24, 53.61], [-0.53, 3.54, 53.61], [-3.01, 8.14, 52.28], [0.36, 9.33, 52.29], [-0.77, 7.03, 52.28], [-1.86, 10.43, 52.29], [-0.56, 3.54, 51.12], [-5.92, 6.22, 51.12], [3.07, 7.92, 51.03], [1.97, 5.69, 51.03], [-2.28, 2.0, 50.21], [-4.2, 7.76, 50.21], [-6.12, 3.92, 50.21], [-0.36, 5.84, 50.21], [-3.8, 3.77, 49.39], [-2.69, 6.0, 49.39], [-0.15, 8.14, 49.33], [-2.49, 9.31, 49.33], [-1.09, 2.34, 48.1], [-5.39, 7.42, 48.1], [-6.55, 5.09, 48.09], [0.06, 4.68, 48.1], [-2.49, 9.31, 46.86], [-0.15, 8.14, 46.86], [-2.69, 6.0, 46.8], [-3.8, 3.77, 46.8], [-4.2, 7.76, 45.98], [-2.28, 2.0, 45.98], [-0.36, 5.84, 45.98], [-6.12, 3.92, 45.98], [1.96, 5.69, 45.16], [3.07, 7.92, 45.16], [-5.92, 6.22, 45.1], [-0.57, 3.55, 45.1], [-3.01, 8.1, 43.87], [0.37, 9.34, 43.87], [-0.79, 7.01, 43.87], [-1.86, 10.44, 43.87], [-0.57, 3.55, 42.63], [-5.91, 6.22, 42.63], [3.07, 7.92, 42.57], [1.97, 5.69, 42.57], [-2.28, 2.0, 41.75], [-4.2, 7.76, 41.75], [-6.12, 3.92, 41.75], [-0.36, 5.84, 41.75], [-3.8, 3.77, 40.93], [-2.69, 6.0, 40.94], [-0.15, 8.14, 40.87], [-2.49, 9.31, 40.87], [-1.09, 2.34, 39.64], [-5.39, 7.42, 39.64], [-6.55, 5.09, 39.64], [0.06, 4.68, 39.64], [-2.49, 9.31, 38.4], [-0.15, 8.14, 38.4], [-2.69, 6.0, 38.34], [-3.8, 3.77, 38.34], [-4.2, 7.76, 37.52], [-2.28, 2.0, 37.52], [-0.36, 5.84, 37.52], [-6.12, 3.92, 37.52], [1.97, 5.7, 36.74], [3.08, 7.93, 36.71], [-5.92, 6.22, 36.64], [-0.57, 3.54, 36.6], [-3.03, 8.11, 35.4], [0.38, 9.31, 35.4], [-0.8, 7.03, 35.45], [-1.85, 10.43, 35.43], [-0.54, 3.53, 34.09], [-5.93, 6.23, 34.17], [3.08, 7.93, 34.09], [2.01, 5.7, 34.19], [-2.31, 2.0, 33.19], [-4.21, 7.75, 33.28], [-6.1, 3.94, 33.31], [-0.28, 5.89, 33.45], [-3.77, 3.8, 32.85], [-2.64, 5.94, 32.63], [-0.17, 8.13, 32.22], [-2.42, 9.28, 32.46], [-5.66, 7.14, 31.21], [0.55, 5.31, 31.28]], "largest_force_eV_per_A": 0.058}, "notes_on_the_results": {"warnings": ["Alone, the slab of IrAs₃ has states deep in its gap, as a face that isn't fully reconstructed does. Its bare levels, the dipole and the work may therefore be far from a real surface's, and so may the line-up where the crystals hardly bond.", "In r²SCAN's narrower gaps the two crystals' bands overlap, so charge that passes between them may make the offsets too small.", "The joined cell has rearranged, moving an atom of Si in Si by 1.4 Å, and another search could end elsewhere."]}, "run_times": ["structure search with the learned potential PET-MAD and D3 (191 atoms): 484 s on 16 vCPUs (AMD EPYC).", "r²SCAN+rVV10 potentials and edges of a bulk crystal in our DFT code, 2 runs (2 to 16 atoms): 5 to 7 s each on 16 vCPUs (AMD EPYC, Intel Xeon).", "HSE06 band edges of a bulk crystal in our DFT code, 2 runs (2 to 16 atoms): 6 to 31 s each on 16 vCPUs (AMD EPYC, Intel Xeon).", "r²SCAN+rVV10 relaxation of a slab in our DFT code, 3 runs (95 to 191 atoms): 115 to 659 s each on 16 vCPUs (AMD EPYC).", "r²SCAN+rVV10 single point of a slab in our DFT code, 3 runs (95 to 191 atoms): 44 to 949 s each on 16 vCPUs (AMD EPYC)."]}